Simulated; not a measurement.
{"formula": "Ca3PN", "space_group": "Pnma", "property": "effective masses", "method": {"name": "r²SCAN without spin–orbit coupling or phonons, as the bare bands' conductivity masses, averaged over each edge's carriers at 300 K", "program": "The DFT code and BoltzTraP2 26.3.1", "known_error": "In our tests against HSE06 with spin–orbit coupling, r²SCAN's mean masses were 8% off for the electrons of 12 semiconductors and 13% off for the holes of nine, which were mostly too light."}, "notes": ["A carrier's mass is the harmonic mean over directions.", "The distance to the next band is the least at one k-point, among the states within 0.1 eV of the edge.", "The remaining notes are on the crystal's structure and ground state.", "The gap in r²SCAN is typically 20 to 30% too narrow, by our tests."], "structure": {"cell": {"a": 6.701, "b": 9.403, "c": 6.616}, "sites": [["Ca", "4c", 0.0183, 0.25, 0.0653], ["Ca", "8d", 0.2089, 0.0345, 0.7087], ["P", "4c", 0.4628, 0.25, 0.9929], ["N", "4a", 0, 0, 0]], "relaxed_in": "r²SCAN", "starting_structure": "a guess, made by putting other elements into another crystal's structure, and relaxing or resizing it with learned potentials"}, "values": {"electron_mass_mₑ": 0.58, "electron_masses_by_direction_mₑ": {"along b": 0.38, "along a": 0.71, "along c": 0.9}, "electron_density_of_states_mass_mₑ": 0.6, "effective_density_of_conduction_states_at_300_K_per_cm3": 1.2e+19, "conduction_bottom_at": "Γ", "distance_to_the_next_conduction_band_eV": 0.03, "hole_mass_mₑ": 0.86, "hole_masses_by_direction_mₑ": {"along b": 0.79, "along a": 0.83, "along c": 0.97}, "hole_density_of_states_mass_mₑ": 1.2, "effective_density_of_valence_states_at_300_K_per_cm3": 3.5e+19, "valence_top_at": "Γ", "distance_to_the_next_valence_band_eV": 0.0}, "ground_state": {"method": "r²SCAN", "program": "dft", "energy_above_hull_meV_per_atom": 0, "magnetic_order": "none"}, "run_times": {"this_property": ["r²SCAN single point with band energies, 6 runs (20 atoms, 24 k-points): from 8 s (bands at 37 k-points) to 24 s (bands at 320 k-points) on 16 vCPUs (AMD EPYC), summing to 93 s.", "BoltzTraP2, band interpolation and Boltzmann transport (20 atoms, 6 bands, 278 irreducible k-points): 14 s on 4 vCPUs (AMD EPYC).", "Together these used 26 vCPU-minutes."]}}